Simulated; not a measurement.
{"formula": "Sc2PdGe2", "space_group": "C2/m", "property": "magnetic ground state among collinear orders", "method": {"name": "r²SCAN", "program": "dft", "known_error": "On metals with no moment on V to Ni or in an f shell in our tests, it told rightly whether a magnet has a net moment or is an antiferromagnet in 4 of 7, gave moments to 7 of 18 that have no magnetic order, and made weak magnets' moments several times too large. Its competing phases and elements may have used any of our builds. Put on one zero, their energies agreed within 0.13 meV per atom in nine of ten, but about one magnetic run in fifty ended in another state."}, "notes": ["The moments are spins alone, and a site's is that within a sphere whose radius is about 0.4 of its atom's shortest bond.", "A label such as Sc1 counts that element's sites, in the structure's order.", "The polarisation is averaged over about 0.1 eV."], "caution": "Some of these results are doubtful; see the notes after them.", "values": {"magnetic_order": "ferromagnetic", "kind_of_order_is_decided_in_this_method": true, "net_moment_μB_per_formula_unit": 0.44, "magnetisation_T": 0.056, "site_moments_μB": {"Sc1": 0.07, "Sc2": 0.16}, "spin_polarisation_at_fermi_level_percent": 43, "list_of_orders": [{"order": "parallel spins", "energy_meV_per_magnetic_atom": 0}, {"order": "spins opposed in all of the Sc2–Sc2 pairs at 7.44 Å", "energy_meV_per_magnetic_atom": 6.7}, {"order": "no moments", "energy_meV_per_magnetic_atom": 14.4}]}, "structure": {"cell": {"a": 10.232, "b": 4.127, "c": 9.696, "beta": 117.54}, "sites": [["Sc", "4i", 0.0019, 0, 0.3251], ["Sc", "4i", 0.1808, 0, 0.1033], ["Pd", "4i", 0.2823, 0, 0.6415], ["Ge", "4i", 0.3648, 0, 0.4228], ["Ge", "4i", 0.4676, 0, 0.1152]], "relaxed_in": "r²SCAN", "starting_structure": "a guess, made by putting other elements into a known structure and scaling its cell"}, "ground_state": {"method": "r²SCAN", "program": "dft", "energy_above_hull_meV_per_atom": 24}, "notes_on_the_results": {"notes": ["By their coarse meshes of k-points, the list's energies can be several meV off.", "DFT often gives a metal weak moments that the real one lacks, so this one's may not be real.", "This is the lowest state found from 14 collinear starts. The list's distances and energies, per magnetic atom, are from rougher runs with fewer k-points, on the structure relaxed from parallel spins. With the two compared states relaxed and with the full k-points, the best other state lies 6.0 meV per magnetic atom higher. The atoms that count as magnetic here are half of the Sc."]}}